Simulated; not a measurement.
{"series": "Adsorption of SiH3(NSi2H6) on Si(111)", "what_changes": "how the surface is ended", "about": "These values are gathered from the members' own records, and the series may have further members that aren't given here. A pair of members is compared in the methods that have both. The methods disagree on it if two put it in opposite orders, each by more than any stated margin, and it's otherwise too close to tell if one is within that margin. Signs are counted likewise. A percentage is null where the mean size is within the margin. Agreement between methods doesn't show that they're right.", "quantities": [{"quantity": "adsorption energy, in eV", "methods_and_checks": ["Plane-wave PAW DFT, with one adsorbate in a periodic slab's cell. A learned potential proposed the poses, r²SCAN+rVV10 relaxed the best, and the other functionals took its lowest structure, which they relaxed again on metals and left as it was elsewhere, so another form may be lower in them. Each value is for the lowest structure found in which the adsorbate stays whole, counted from the clean slab and the free adsorbate, and is negative for binding. A member that reacted in every start, or in effect in its lowest structure, is missing. Reactions weren't searched for and no barrier was calculated, so a member with no remark on a lower product may be only metastable too. Members can also differ in their cell, as each one's coverage shows, and unlike surfaces in their slab's thickness and in how fully they're ended."], "members": [{"member": "Si(111), with one CH₃ on each top Si atom", "note": "0.9 per nm²; no bond to the surface; its class is unchecked against measurements", "r²SCAN+rVV10": -0.38, "rev-vdW-DF2": -0.37, "RPBE-D3": -0.37, "HSE06-D3": -0.47, "ωB97M-V": -0.46}, {"member": "Si(111), with one Cl on each top Si atom", "note": "0.9 per nm²; no bond to the surface; its class is unchecked against measurements", "r²SCAN+rVV10": -0.34, "rev-vdW-DF2": -0.35, "RPBE-D3": -0.35, "HSE06-D3": -0.46, "ωB97M-V": -0.42}, {"member": "Si(111), with one H on each top Si atom", "note": "0.9 per nm²; no bond to the surface; its class is unchecked against measurements", "r²SCAN+rVV10": -0.32, "rev-vdW-DF2": -0.36, "RPBE-D3": -0.36, "HSE06-D3": -0.54, "ωB97M-V": -0.45}], "agreement": {"margin": 0.05, "all methods": {"on_each_member's_sign": {"agree": 3, "disagree": 0}, "on_each_pair's_order": {"agree": 0, "disagree": 1, "too_close_to_tell": 2}}, "rev-vdW-DF2 against r²SCAN+rVV10": {"on_each_member's_sign": {"agree": 3, "disagree": 0}, "on_each_pair's_order": {"agree": 0, "disagree": 0, "too_close_to_tell": 3}, "mean_difference": -0.0133, "mean_absolute_difference_as_percent_of_the_mean_size": 5.8, "mean_absolute_difference_in_changes_between_members_as_percent_of_their_mean_size": null}, "RPBE-D3 against r²SCAN+rVV10": {"on_each_member's_sign": {"agree": 3, "disagree": 0}, "on_each_pair's_order": {"agree": 0, "disagree": 0, "too_close_to_tell": 3}, "mean_difference": -0.0133, "mean_absolute_difference_as_percent_of_the_mean_size": 5.8, "mean_absolute_difference_in_changes_between_members_as_percent_of_their_mean_size": null}, "HSE06-D3 against r²SCAN+rVV10": {"on_each_member's_sign": {"agree": 3, "disagree": 0}, "on_each_pair's_order": {"agree": 0, "disagree": 1, "too_close_to_tell": 2}, "mean_difference": -0.143, "mean_absolute_difference_as_percent_of_the_mean_size": 41.3, "mean_absolute_difference_in_changes_between_members_as_percent_of_their_mean_size": null}, "ωB97M-V against r²SCAN+rVV10": {"on_each_member's_sign": {"agree": 3, "disagree": 0}, "on_each_pair's_order": {"agree": 0, "disagree": 0, "too_close_to_tell": 3}, "mean_difference": -0.0967, "mean_absolute_difference_as_percent_of_the_mean_size": 27.9, "mean_absolute_difference_in_changes_between_members_as_percent_of_their_mean_size": null}}}]}